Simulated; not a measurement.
{"property": "ideal shear strength", "host": "Ni", "host_structure": "fcc", "load": "shear on (0 0 1) along [1 1 0]", "series": ["Ideal strengths of fcc Ni", "The ideal strength of fcc crystals in shear on (0 0 1) along [1 1 0]"], "definition": "The crystal's (0 0 1) planes, whose normal is z, are sheared evenly towards [1 1 0], which is x, with its atoms and the other five stresses relaxed. The ideal strength is the first peak of the true stress against the engineering strain, along a path that keeps the cell's periodicity and the symmetry that the load leaves. It is an upper bound for a crystal with no defects, and real ones usually fail far below it.", "method": "PBEsol, r²SCAN and RPBE each relaxed the crystal and followed its own path, in VASP 6.6.1 (a patched build), in a cell of 1 atom with 27,000 k-points and Methfessel–Paxton smearing of 0.16 eV. All values are from plane waves to 600 eV and the PAW dataset Ni_sv_GW. Stresses were corrected for the basis's Pulay stress. An optimiser of ours relaxed whatever the load's symmetry leaves free, until what was left should change the stress by about 1% or 0.02 GPa, though a point, even the peak, can be some 6% high where the crystal is about to give way. The highest point was then nudged, within that symmetry, and relaxed again more tightly. A fall of under 2% or 0.12 GPa isn't counted as a peak. The peak is the highest calculated point, so its strain can be off by half a step, and its stress can be about 2% low. The runs had collinear spin, from a ferromagnetic start. PBEsol's path was tested near its highest stress, and further back if it was unstable there. The test took the phonons by finite displacements (Phonopy), at the 32 wavevectors of a supercell of 32 atoms with 250 k-points, and long waves in every direction from the elastic constants under that stress. It misses instabilities at other wavevectors, and any that has healed by that strain. Wavevectors are in the conventional cell's reciprocal vectors. There is no spin–orbit coupling, zero-point motion or temperature.", "known_errors": "On the cases calculated so far, the main method missed its check against published measurements, most of them taken from abstracts or at second hand: a crystal's lowest limit in shear differed from the stress at an indenter's first pop-in by 38% (1.9 GPa) at the median of 22 crystals, and was the higher in 12, and the order was right in 83% of the pairs whose measurements differ by over 30%. In a sample of cases, a finer k-mesh with less smearing moved most peaks by under 1%, but several metals' by up to 7%. Where a curve pauses, the mesh can also decide whether that pause counts as the first peak, and so change the value severalfold. Single points in a second code, our DFT code, on the same structures gave most peak stresses within 2%, and all over 1 GPa within 6%. A metal's first slope is less certain than its peak. r²SCAN overstates ferromagnetic metals' moments, so PBEsol is the main method here.", "peak_stress_GPa": {"PBEsol": 19.1, "r2SCAN": 19.2, "RPBE": 15.7}, "agreement": "The methods span 3.5 GPa, or 19% of their mean size.", "strain_at_the_peak_percent": {"PBEsol": 21.0, "r2SCAN": 24.5, "RPBE": 22.9}, "how_the_path_ends": {"PBEsol, r2SCAN and RPBE": "The stress passes through a smooth peak."}, "earlier_instability": "In PBEsol the path becomes unstable at about 14.1% strain and 16.5 GPa, which is 86% of its highest stress, by a long elastic wave that runs along about (0, -1, 0) in x, y and z and moves the atoms along (0.9, 0, 0.4). Beyond that the crystal would leave this path. It may fail there, or turn into a less symmetric form that carries more, which wasn't followed.", "peak_stress_over_modulus_under_this_load_PBEsol": 0.127, "unstrained_crystal": {"space_group": "Fm-3m (225)", "conventional_cell_to_which_the_indices_refer": {"PBEsol": {"a_ang": 3.465}, "r2SCAN": {"a_ang": 3.476}, "RPBE": {"a_ang": 3.554}}, "modulus_under_this_load_from_the_elastic_constants_PBEsol_GPa": 151, "the_same_from_a_parabola_through_the_path's_first_three_points_PBEsol_GPa": 152, "structure_PBEsol": {"cell_ang": [[1.225, 1.225, 1.732], [1.225, -1.225, 1.732], [2.45, 0.0, 0.0]], "atoms_ang": ["Ni 0.000 0.000 0.000"]}}, "path_PBEsol": {"columns": ["strain_percent", "stress_GPa", "energy_meV_per_atom", "volume_change_percent", "strain_along_z_percent", "the_Ni–Ni_bond_that_stretches_most_ang", "moment_muB_per_cell"], "rows": ["0.0 | 0.0 | 0.0 | 0.0 | 0.0 | 2.45 | 0.62", "1.4 | 2.1 | 1.0 | 0.0 | 0.1 | 2.463 | 0.62", "3.5 | 5.16 | 5.9 | 0.1 | 0.3 | 2.484 | 0.62", "7.0 | 9.78 | 23.1 | 0.4 | 1.1 | 2.522 | 0.62", "10.5 | 13.6 | 49.9 | 0.9 | 2.3 | 2.565 | 0.62", "14.0 | 16.4 | 84.2 | 1.5 | 3.7 | 2.61 | 0.62", "17.5 | 18.2 | 123.6 | 2.2 | 5.3 | 2.658 | 0.61", "21.0 | 19.1 | 165.9 | 3.0 | 7.0 | 2.707 | 0.61", "24.5 | 18.9 | 208.8 | 3.8 | 8.8 | 2.758 | 0.6", "28.0 | 17.8 | 250.4 | 4.4 | 10.5 | 2.808 | 0.58"]}, "tests_of_stability_PBEsol": {"columns": ["strain_percent", "lowest_phonon", "stiffness_of_the_softest_long_wave_GPa"], "rows": ["14.0 | 1.87 THz at q = (0.5, -0.5, 0) | 0.4", "17.5 | 1.26i THz at q = (0.5, -0.5, 0) | -16.8", "21.0 | 2.45i THz at q = (0.5, -0.5, 0.5) | -29.9"]}, "path_r2SCAN_strain_percent_and_stress_GPa": "0.0 0.0; 1.4 2.08; 3.5 5.11; 7.0 9.7; 10.5 13.5; 14.0 16.3; 17.5 18.2; 21.0 19.0; 24.5 19.2; 28.0 19.0; 31.5 18.1", "path_RPBE_strain_percent_and_stress_GPa": "0.0 0.0; 1.4 1.67; 3.5 4.13; 7.0 7.89; 10.5 11.0; 14.0 13.3; 17.5 14.8; 21.0 15.6; 22.9 15.7; 24.5 15.6; 26.2 15.3; 28.0 14.9", "at_the_highest_stress_PBEsol": {"space_group": "C2/m (12)", "stresses_xx_yy_zz_yz_xz_xy_GPa_tension_positive": [0.02, 0.02, 0.02, 0.0, 19.1, 0.0], "bonds_in_the_cell_with_their_lengths_unstrained_and_here_ang": ["2 Ni–Ni: 2.45 to 2.71", "1 Ni–Ni: 2.45 to 2.42", "1 Ni–Ni: 2.45 to 2.39", "2 Ni–Ni: 2.45 to 2.36"], "structure": {"cell_ang": [[1.559, 1.208, 1.854], [1.559, -1.208, 1.854], [2.391, 0.0, 0.0]], "atoms_ang": ["Ni 0.000 0.000 0.000"]}}, "run_times": ["PBEsol relaxation of the crystal, in VASP (1 atoms): 154 s on 16 vCPUs (AMD EPYC).", "PBEsol relaxations along the path, in VASP, 6 runs (1 atoms): 1,210 to 2,353 s each on 16 vCPUs (AMD EPYC, Intel Xeon).", "PBEsol phonons and stiffness of the unstrained crystal, in VASP (32 atoms): 4,421 s on 32 vCPUs (AMD EPYC).", "PBEsol phonons and stiffness of the strained crystal, in VASP, 3 runs (32 atoms): 17,810 to 23,016 s each on 32 vCPUs (AMD EPYC, Intel Xeon).", "r²SCAN relaxation of the crystal, in VASP (1 atoms): 160 s on 16 vCPUs (AMD EPYC).", "r²SCAN relaxations along the path, in VASP, 9 runs (1 atoms): 1,439 to 3,348 s each on 16 vCPUs (AMD EPYC).", "RPBE relaxation of the crystal, in VASP (1 atoms): 72 s on 16 vCPUs (AMD EPYC).", "RPBE relaxations along the path, in VASP, 6 runs (1 atoms): 1,251 to 2,049 s each on 16 vCPUs (AMD EPYC)."]}